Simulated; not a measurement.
{"subject": "Diffusion of the Si vacancy along the coincidence interface of tetragonal MoSi2(110) with N-terminated WC-type TaN(0001)", "series": ["Vacancies, alone or with a guest, diffusing along the coincidence interface of tetragonal MoSi2(110) with N-terminated WC-type TaN(0001), in which the moving element changes", "Diffusion of the Si vacancy along interfaces of MoSi2 (C11b), in which the liner or cap changes"], "method": "Plane-wave PAW r²SCAN, at a cutoff of 510 eV, with no spin–orbit coupling, zero-point energy, tunnelling or entropy. The periodic cell has 141 sites and one defect, 9.0 Å from its images. Its size is fixed, as are the atoms at its second interface, 14.3 Å away through the MoSi2 and 10.5 Å on the other side. The perfect crystal's cell has 81 sites, and meshes that are about as dense. The perfect crystal's lowest form was also relaxed in r²SCAN in a cell of 432 sites. That changes its lowest energy by -0.51 eV in r²SCAN, -0.42 eV in PBEsol and -0.42 eV in RPBE, and the segregation energies count from there. The perfect crystal's barriers are still the smaller cell's. A learned potential proposed the defect's forms and the hops between them, some of several atoms at once, from 4.5 Å into the MoSi2, where heights are negative, to 1.0 Å beyond the interface. An optimiser of ours then relaxed on r²SCAN's forces the forms that might be lowest, and the forms and saddles of the lowest routes, aiming at 0.03 eV/Å, on 6 k-points and with a Gaussian smearing of 0.25 eV. Those runs had no spin. Hops in which atoms pass from site to site in a ring round the cell, or that take an antisite about half its width from the rest of the defect, were left out. Each relaxed hop was traced from end to end, in steps that move no atom by more than about 1 Å, so a short one may have no points but its ends and its top. No frequencies were calculated. Each energy is a single point on 33 k-points, with a search for lower electronic states, extrapolated from a smearing of 0.15 eV. There the program solves a few k-points and interpolates to the rest, and the search's trials take a coarser mesh. The other methods are such single points on r²SCAN's deciding structures, on 33 k-points, scaled to their own volume of MoSi2: PBEsol (480 eV, lengths × 0.9978) and RPBE (480 eV, lengths × 1.0101). Lengths, charges and moments are r²SCAN's. A route is a chain of hops that carries the defect on without end, at least partly along the named direction, and its migration barrier is its highest point over that defect's lowest form. Either element could hop into the vacancy, making antisites near it (up to three in the search's starts), so the defect is any such group that lacks one Si atom, and it travels whole. Routes that need a second vacancy are left out. The clean interface has the crystal's composition, and a strongly bound defect may mean that a real one doesn't. Each migration barrier counts from the lowest state in its own cell, so where the interface binds the mover it can have a higher one than the crystal and still carry more.", "known_errors": "In random cases without a gap, a second search, twice as hard and on another potential, changed the easiest direction's value by 0.03 eV on average (2% of the mean value), and by over 0.1 eV in 4 of 32, and the other direction's by 0.02 eV on average (1% of the mean value), and by over 0.1 eV in 3 of 32. In tests, mostly of metals' grain boundaries, a new search in a cell of about twice the area changed the easiest direction's value by 0.15 eV on average (8% of the mean value), and by over 0.1 eV in 7 of 12, and the other direction's by 0.13 eV on average (6% of the mean value), and by over 0.1 eV in 3 of 11. One ordered boundary or interface at 0 K isn't a real one, which is more disordered and has many routes. In MoSi2 and WSi2 a defect's energy can converge slowly with the cell's size. So a weak binding's sign may differ at a lower coverage. ", "lab_check": "This sort missed its lab check, of activation energies along wires' interfaces. Differences between liners or caps were off by 0.39 eV, or 128% of their measured size. Real liners and caps are often amorphous, and ours are crystals.", "clean_interface": {"method": "r²SCAN", "surface_cells_of_wire_and_partner": [4, 9], "angle_between_their_shortest_lattice_vectors_deg": 0.1, "wire_strain_percent": 0, "partner_principal_strains_percent": [2.8, 2.5], "wire_thickness_A": 14.3, "partner_thickness_A": 10.6, "wire_atoms_in_a_full_layer": 12, "wire_atoms_added_at_the_interface": 6, "wires_outer_layers": [{"atoms": 6, "spacing_from_the_partners_first_layer_A": 1.35}, {"atoms": 12, "spacing_from_the_partners_first_layer_A": 3.45}], "pairs_across_the_interface": {"Mo-N": {"shortest_A": 2.06, "within_2.7_A": {"pairs_per_nm2": 8.5, "mean_A": 2.26}}, "Mo-Ta": {"shortest_A": 2.85, "within_3.89_A": {"pairs_per_nm2": 7.1, "mean_A": 3.18}}, "Si-N": {"shortest_A": 1.71, "within_2.18_A": {"pairs_per_nm2": 9.9, "mean_A": 1.8}}, "Si-Ta": {"shortest_A": 2.56, "within_3.37_A": {"pairs_per_nm2": 7.1, "mean_A": 2.83}}}, "work_of_parting_one_layer_within_the_wire_J_m2": 4.0, "found_by": "learned potentials' searches over translations and the number of the wire's formula units, with the lowest forms relaxed in r²SCAN. The orientation and termination were chosen, and the interface was kept sharp.", "antisites": "The clean interface already has Si near a site of the crystal's Mo (0.3 Å from the plane). Sites here are named by their atoms in the clean cell. So a guest or vacancy in such an atom's place is really on the other sublattice, and its binding includes that antisite's removal, while the other element in its place restores the crystal's order."}, "in_the_perfect_crystal": [{"defect": "the Si vacancy", "searched": {"PET-MAD": {"starts": 283, "forms": 243, "paths": 24}, "r²SCAN": {"forms": 8, "paths": 1}}, "forms": [{"form": "A", "emptiest_Si_site_before_it_was_emptied": {"neighbours_A": {"Si": [2.58, 2.63, 2.63, 2.63, 2.63, 3.2, 3.2, 3.2, 3.2], "Mo": [2.6, 2.6, 2.6, 2.6, 2.62]}, "next_atom_beyond_those_A": 4.11, "Voronoi_volume_A3": 13.4}, "nearest_atom_to_that_site_now_A": 2.46, "over_the_lowest_form_eV": {"r²SCAN": 0.0}}, {"form": "B", "antisites": ["Mo on Si, 2.6 Å from the empty site"], "element_of_the_empty_site": "Mo", "emptiest_Mo_site_before_it_was_emptied": {"neighbours_A": {"Si": [2.6, 2.6, 2.6, 2.6, 2.6, 2.6, 2.6, 2.6, 2.62, 2.62], "Mo": [3.2, 3.2, 3.2, 3.2]}, "next_atom_beyond_those_A": 4.14, "Voronoi_volume_A3": 13.3}, "nearest_atom_to_that_site_now_A": 2.0, "over_the_lowest_form_eV": {"r²SCAN": 3.05}}, {"form": "C", "antisites": ["Si on Mo, 2.6 Å from the empty site"], "atoms_between_sites": ["Mo"], "element_of_the_empty_site": "Si", "emptiest_Si_site_before_it_was_emptied": {"neighbours_A": {"Si": [2.58, 2.63, 2.63, 2.63, 2.63, 3.2, 3.2, 3.2, 3.2], "Mo": [2.6, 2.6, 2.6, 2.6, 2.62]}, "next_atom_beyond_those_A": 4.11, "Voronoi_volume_A3": 13.4}, "nearest_atom_to_that_site_now_A": 1.92, "host_atoms_well_off_their_sites": 1, "over_the_lowest_form_eV": {"r²SCAN": 3.39}}, {"form": "D", "antisites": ["Si on Mo, 2.6 Å from the empty site"], "atoms_between_sites": ["Mo"], "element_of_the_empty_site": "Si", "emptiest_Si_site_before_it_was_emptied": {"neighbours_A": {"Si": [2.58, 2.63, 2.63, 2.63, 2.63, 3.2, 3.2, 3.2, 3.2], "Mo": [2.6, 2.6, 2.6, 2.6, 2.62]}, "next_atom_beyond_those_A": 4.11, "Voronoi_volume_A3": 13.4}, "nearest_atom_to_that_site_now_A": 1.8, "host_atoms_well_off_their_sites": 1, "over_the_lowest_form_eV": {"r²SCAN": 4.11}}, {"form": "E", "antisites": ["Si on Mo, 2.6 Å from the empty site"], "atoms_between_sites": ["Mo"], "element_of_the_empty_site": "Si", "emptiest_Si_site_before_it_was_emptied": {"neighbours_A": {"Si": [2.58, 2.63, 2.63, 2.63, 2.63, 3.2, 3.2, 3.2, 3.2], "Mo": [2.6, 2.6, 2.6, 2.6, 2.62]}, "next_atom_beyond_those_A": 4.11, "Voronoi_volume_A3": 13.4}, "nearest_atom_to_that_site_now_A": 1.94, "over_the_lowest_form_eV": {"r²SCAN": 4.12}}, {"form": "F", "antisites": ["Si on Mo, 2.6 Å from the empty site"], "atoms_between_sites": ["Mo"], "element_of_the_empty_site": "Si", "emptiest_Si_site_before_it_was_emptied": {"neighbours_A": {"Si": [2.58, 2.63, 2.63, 2.63, 2.63, 3.2, 3.2, 3.2, 3.2], "Mo": [2.6, 2.6, 2.6, 2.6, 2.62]}, "next_atom_beyond_those_A": 4.11, "Voronoi_volume_A3": 13.4}, "nearest_atom_to_that_site_now_A": 2.16, "over_the_lowest_form_eV": {"r²SCAN": 4.24}}, {"form": "G", "antisites": ["Mo on Si, 3.2 Å from the empty site", "Si on Mo, 2.6 Å from the empty site"], "element_of_the_empty_site": "Si", "emptiest_Si_site_before_it_was_emptied": {"neighbours_A": {"Si": [2.58, 2.63, 2.63, 2.63, 2.63, 3.2, 3.2, 3.2, 3.2], "Mo": [2.6, 2.6, 2.6, 2.6, 2.62]}, "next_atom_beyond_those_A": 4.11, "Voronoi_volume_A3": 13.4}, "nearest_atom_to_that_site_now_A": 2.49, "over_the_lowest_form_eV": {"r²SCAN": 4.43}}], "main_hops": [{"hop": 1, "between_forms": ["A", "A"], "atoms_that_move_A": [["Si", 2.36]], "Si_at_the_top": {"neighbours_A": {"Mo": [2.36, 2.36], "Si": [2.53, 2.53, 2.66, 2.66]}, "next_atom_beyond_those_A": 3.14, "Voronoi_volume_A3": 16.4, "Bader_charge_e": 0.08}, "top_over_its_two_ends_eV": {"r²SCAN": [0.58, 0.58]}, "top_over_the_lowest_form_eV": {"r²SCAN": 0.58}}], "lowest_route_in_any_direction": {"hops_in_a_repeat": 2, "repeat_A": 3.2, "highest_hop": 1, "migration_barrier_eV": {"r²SCAN": 0.58, "PBEsol": 0.59, "RPBE": 0.53}}}], "at_the_interface": [{"defect": "the Si vacancy", "searched": {"PET-MAD": {"starts": 803, "forms": 286, "paths": 434}, "r²SCAN": {"forms": 12, "paths": 6, "further_tops_looked_at": 19}}, "forms": [{"form": "A", "atoms_between_sites": ["Mo"], "element_of_the_empty_site": "Mo", "emptiest_Mo_site_before_it_was_emptied": {"height_A": -0.13, "neighbours_A": {"N": [2.1, 2.3, 2.61], "Si": [2.44, 2.49, 2.59], "Mo": [2.72]}, "next_atom_beyond_those_A": 2.81, "Voronoi_volume_A3": 13.2}, "nearest_atom_to_that_site_now_A": 1.69, "host_atoms_well_off_their_sites": 1, "over_the_lowest_form_eV": {"r²SCAN": 0.0}}, {"form": "B", "atoms_between_sites": ["Mo", "Si"], "element_of_the_empty_site": "Mo", "emptiest_Mo_site_before_it_was_emptied": {"height_A": -0.13, "neighbours_A": {"N": [2.1, 2.3, 2.61], "Si": [2.44, 2.49, 2.59], "Mo": [2.72]}, "next_atom_beyond_those_A": 2.81, "Voronoi_volume_A3": 13.2}, "nearest_atom_to_that_site_now_A": 1.68, "host_atoms_well_off_their_sites": 2, "over_the_lowest_form_eV": {"r²SCAN": 0.36}}, {"form": "C", "atoms_between_sites": ["Mo", "Si"], "element_of_the_empty_site": "Mo", "emptiest_Mo_site_before_it_was_emptied": {"height_A": -0.13, "neighbours_A": {"N": [2.1, 2.3, 2.61], "Si": [2.44, 2.49, 2.59], "Mo": [2.72]}, "next_atom_beyond_those_A": 2.81, "Voronoi_volume_A3": 13.2}, "nearest_atom_to_that_site_now_A": 1.69, "host_atoms_well_off_their_sites": 2, "over_the_lowest_form_eV": {"r²SCAN": 0.65}}, {"form": "D", "emptiest_Si_site_before_it_was_emptied": {"height_A": -2.14, "neighbours_A": {"Si": [2.32, 2.52, 2.54, 2.54, 2.86], "Mo": [2.51, 2.56, 2.61, 2.66]}, "next_atom_beyond_those_A": 3.12, "Voronoi_volume_A3": 13.7}, "nearest_atom_to_that_site_now_A": 2.19, "host_atoms_well_off_their_sites": 1, "over_the_lowest_form_eV": {"r²SCAN": 0.79}}, {"form": "E", "emptiest_Si_site_before_it_was_emptied": {"height_A": -2.15, "neighbours_A": {"Si": [2.31, 2.51, 2.52, 2.53, 2.86], "Mo": [2.52, 2.55, 2.61, 2.67]}, "next_atom_beyond_those_A": 3.08, "Voronoi_volume_A3": 13.7}, "nearest_atom_to_that_site_now_A": 2.08, "over_the_lowest_form_eV": {"r²SCAN": 0.84}}, {"form": "F", "emptiest_Si_site_before_it_was_emptied": {"height_A": -2.15, "neighbours_A": {"Si": [2.31, 2.51, 2.52, 2.53, 2.86], "Mo": [2.52, 2.55, 2.61, 2.67]}, "next_atom_beyond_those_A": 3.08, "Voronoi_volume_A3": 13.7}, "nearest_atom_to_that_site_now_A": 2.06, "over_the_lowest_form_eV": {"r²SCAN": 0.87}}, {"form": "G", "emptiest_Si_site_before_it_was_emptied": {"height_A": -2.08, "neighbours_A": {"Si": [2.5, 2.54, 2.54, 2.62], "Mo": [2.59, 2.59, 2.6, 2.63]}, "next_atom_beyond_those_A": 3.14, "Voronoi_volume_A3": 15.7}, "nearest_atom_to_that_site_now_A": 2.24, "over_the_lowest_form_eV": {"r²SCAN": 0.95}}, {"form": "H", "emptiest_Si_site_before_it_was_emptied": {"height_A": -2.14, "neighbours_A": {"Si": [2.32, 2.52, 2.54, 2.54, 2.86], "Mo": [2.51, 2.56, 2.61, 2.66]}, "next_atom_beyond_those_A": 3.12, "Voronoi_volume_A3": 13.7}, "nearest_atom_to_that_site_now_A": 2.16, "over_the_lowest_form_eV": {"r²SCAN": 1.0}}, {"form": "I", "emptiest_Si_site_before_it_was_emptied": {"height_A": -1.96, "neighbours_A": {"Si": [2.48, 2.54, 2.69, 2.81], "Mo": [2.57, 2.62, 2.65, 2.69, 2.71]}, "next_atom_beyond_those_A": 3.25, "Voronoi_volume_A3": 15.5}, "nearest_atom_to_that_site_now_A": 2.26, "over_the_lowest_form_eV": {"r²SCAN": 1.0}}, {"form": "J", "emptiest_Si_site_before_it_was_emptied": {"height_A": -2.02, "neighbours_A": {"Mo": [2.49, 2.53, 2.63, 2.65, 2.66], "Si": [2.52, 2.54, 2.64, 2.89]}, "next_atom_beyond_those_A": 3.17, "Voronoi_volume_A3": 14.6}, "nearest_atom_to_that_site_now_A": 2.38, "over_the_lowest_form_eV": {"r²SCAN": 1.19}}], "main_hops": [{"hop": 1, "between_forms": ["H", "G"], "atoms_that_move_A": [["Si", 2.45]], "Si_at_the_top": {"height_A": -2.13, "neighbours_A": {"Mo": [2.33, 2.34], "Si": [2.48, 2.58, 2.72]}, "next_atom_beyond_those_A": 3.04, "Voronoi_volume_A3": 17.1, "Bader_charge_e": 0.12}, "top_over_its_two_ends_eV": {"r²SCAN": [0.33, 0.37]}, "top_over_the_lowest_form_eV": {"r²SCAN": 1.32}}, {"hop": 2, "between_forms": ["J", "G"], "atoms_that_move_A": [["Si", 2.12]], "Si_at_the_top": {"height_A": -1.84, "neighbours_A": {"Mo": [2.38, 2.39, 2.56]}, "next_atom_beyond_those_A": 2.83, "Voronoi_volume_A3": 18.9, "Bader_charge_e": -0.03}, "top_over_its_two_ends_eV": {"r²SCAN": [0.15, 0.39]}, "top_over_the_lowest_form_eV": {"r²SCAN": 1.34}}, {"hop": 3, "between_forms": ["E", "J"], "atoms_that_move_A": [["Si", 2.27]], "Si_at_the_top": {"height_A": -2.11, "neighbours_A": {"Mo": [2.38, 2.39], "Si": [2.48, 2.56, 2.63]}, "next_atom_beyond_those_A": 2.97, "Voronoi_volume_A3": 16.7, "Bader_charge_e": -0.04}, "top_over_its_two_ends_eV": {"r²SCAN": [0.58, 0.23]}, "top_over_the_lowest_form_eV": {"r²SCAN": 1.42}}, {"hop": 4, "between_forms": ["H", "I"], "atoms_that_move_A": [["Si", 2.44]], "Si_at_the_top": {"height_A": -2.16, "neighbours_A": {"Mo": [2.37, 2.39], "Si": [2.47, 2.58, 2.64]}, "next_atom_beyond_those_A": 3.0, "Voronoi_volume_A3": 17.6, "Bader_charge_e": 0.01}, "top_over_its_two_ends_eV": {"r²SCAN": [0.45, 0.45]}, "top_over_the_lowest_form_eV": {"r²SCAN": 1.44}}], "lowest_route_along_[-111]": {"hops_in_a_repeat": 6, "repeat_A": {"[-111]": 4.54, "the normal to [-111]": 7.84}, "highest_hop": 4, "migration_barrier_eV": {"r²SCAN": 1.44, "PBEsol": 1.5, "RPBE": 1.45}}, "lowest_route_along_the_normal_to_[-111]": {"hops_in_a_repeat": 6, "repeat_A": {"[-111]": 4.54, "the normal to [-111]": 7.84}, "highest_hop": 4, "migration_barrier_eV": {"r²SCAN": 1.44, "PBEsol": 1.5, "RPBE": 1.45}}}], "result": {"in the perfect crystal": {"migration_barrier_eV": {"r²SCAN": 0.58, "PBEsol": 0.59, "RPBE": 0.53}}, "along [-111]": {"migration_barrier_eV": {"r²SCAN": 1.44, "PBEsol": 1.5, "RPBE": 1.45}}, "along the normal to [-111]": {"migration_barrier_eV": {"r²SCAN": 1.44, "PBEsol": 1.5, "RPBE": 1.45}}, "segregation_energy_eV_negative_if_bound": {"r²SCAN": -1.13, "PBEsol": -1.3, "RPBE": -1.18}, "easiest_top_over_the_lowest_state_in_the_perfect_crystal_eV": {"r²SCAN": 0.32, "PBEsol": 0.2, "RPBE": 0.27}, "easiest_direction_less_the_perfect_crystal_eV": {"r²SCAN": 0.87, "PBEsol": 0.92, "RPBE": 0.92}, "agreement": "The methods agree on the sign. In r²SCAN, PBEsol and RPBE the migration barrier is higher along the interface. They span 0.05 eV, or 5% of the largest.", "with_the_segregation_energy_counted": {"about": "That difference plus the segregation energy is the change in the activation energy of the flux that this defect carries, while it's dilute and in equilibrium with the perfect crystal. A strongly bound one soon fills its sites, and then gains less. Another defect may carry more.", "easiest_direction_less_the_perfect_crystal_eV": {"r²SCAN": -0.26, "PBEsol": -0.38, "RPBE": -0.26}, "agreement": "The methods agree on the sign. In r²SCAN, PBEsol and RPBE that flux has a lower activation energy along the interface. They span 0.12 eV, or 32% of the largest."}, "log10_rates": {"about": "The common logarithm of (kT/h) exp(−E/kT), per second, with that migration barrier as E. The prefactor is assumed, and entropies and correlation are left out, so it may be off by a few powers of ten. It's for a defect that is already there.", "at_100_C": {"easiest direction": {"r²SCAN": -6.6, "PBEsol": -7.4, "RPBE": -6.7, "spread": 0.8}, "perfect crystal": {"r²SCAN": 5.1, "PBEsol": 4.9, "RPBE": 5.7, "spread": 0.8}}, "at_400_C": {"easiest direction": {"r²SCAN": 2.4, "PBEsol": 1.9, "RPBE": 2.3, "spread": 0.5}, "perfect crystal": {"r²SCAN": 8.8, "PBEsol": 8.7, "RPBE": 9.2, "spread": 0.5}}}}, "structures": {"of": "the Si vacancy, at the interface, relaxed in r²SCAN", "cell_A": [[9.0347, 0.0, 0.0], [4.4959, 7.8367, 0.0], [0.5034, -0.3891, 24.8409]], "interface_at_z_A": 12.42, "symbols": "Mo Mo Mo Mo Ta Ta Ta Ta Ta Ta Ta Ta Ta N N N N N N N N N Si Si Si Si Si Si Si Si Mo Mo Mo Mo Mo Mo Mo Mo Mo Mo Mo Mo Mo Mo Mo Mo Mo Mo Mo Mo N N N N N N N N N Ta Ta Ta Ta Ta Ta Ta Ta Ta N N N N N N N N N Ta Ta Ta Ta Ta Ta Ta Ta Ta N N N N N N N N N Mo Mo Si Si Si Si Si Si Si Si Si Si Si Si Si Si Si Si Si Si Si Si Si Si Si Si Si Si Si Si Si Si Si Si Si Si Si Si Si Si Si Si Si Si Si", "lowest_form_A": [[2.98, -0.02, 23.65], [7.5, -0.09, 23.97], [5.16, 3.94, 23.97], [9.79, 3.93, 23.94], [3.0, 3.5, 20.78], [1.52, 0.86, 20.77], [4.47, 6.08, 20.78], [9.02, 3.48, 20.84], [7.52, 0.87, 20.87], [10.54, 6.08, 20.79], [6.01, 3.48, 20.86], [4.5, 0.86, 20.8], [7.51, 6.12, 20.77], [10.51, 4.34, 21.98], [9.16, 1.66, 22.0], [12.02, 6.95, 21.99], [7.5, 4.51, 22.0], [5.9, 1.68, 22.08], [8.97, 6.95, 22.12], [4.48, 4.36, 21.99], [2.97, 1.72, 22.11], [6.0, 6.96, 22.06], [5.33, 1.34, 23.78], [2.99, 2.55, 23.76], [9.59, 1.34, 23.72], [7.54, 2.62, 24.21], [7.45, 5.04, 23.71], [5.28, 6.55, 23.71], [11.97, 5.19, 24.12], [9.71, 6.55, 23.77], [8.09, 6.24, 1.28], [12.61, 6.24, 1.37], [5.82, 2.3, 1.35], [10.36, 2.31, 1.28], [9.2, 4.26, 3.6], [4.68, 4.25, 3.6], [6.95, 0.35, 3.6], [2.43, 0.34, 3.57], [10.31, 2.28, 5.86], [5.79, 2.28, 5.87], [12.56, 6.21, 5.87], [8.05, 6.2, 5.84], [2.39, 0.31, 8.13], [6.92, 0.32, 8.16], [4.63, 4.24, 8.14], [9.17, 4.22, 8.11], [8.06, 6.13, 10.24], [12.56, 6.18, 10.45], [5.72, 2.32, 10.36], [10.28, 2.26, 10.4], [10.59, 4.23, 13.76], [9.21, 1.82, 13.78], [12.13, 7.03, 13.8], [7.62, 4.51, 13.76], [6.08, 1.83, 13.77], [9.08, 6.9, 13.67], [4.57, 4.4, 13.81], [2.92, 1.87, 13.8], [6.05, 7.0, 13.81], [3.08, 3.52, 15.08], [1.57, 0.89, 15.09], [4.55, 6.13, 15.05], [9.05, 3.55, 15.05], [7.6, 0.95, 15.07], [10.57, 6.06, 15.0], [6.09, 3.52, 14.98], [4.51, 0.91, 14.98], [7.53, 6.17, 15.09], [10.56, 4.38, 16.5], [9.06, 1.77, 16.54], [12.05, 7.01, 16.51], [7.55, 4.39, 16.5], [6.05, 1.75, 16.5], [9.07, 7.0, 16.48], [4.56, 4.38, 16.5], [3.05, 1.77, 16.51], [6.02, 6.99, 16.53], [3.03, 3.5, 17.92], [1.53, 0.89, 17.94], [4.52, 6.11, 17.92], [9.04, 3.5, 17.93], [7.54, 0.89, 17.94], [10.55, 6.12, 17.91], [6.04, 3.5, 17.92], [4.54, 0.89, 17.92], [7.54, 6.12, 17.93], [10.54, 4.37, 19.32], [9.04, 1.76, 19.35], [12.03, 6.98, 19.32], [7.53, 4.37, 19.34], [6.02, 1.75, 19.36], [9.04, 6.98, 19.33], [4.52, 4.36, 19.32], [3.03, 1.76, 19.33], [6.0, 6.97, 19.32], [9.18, 0.04, 12.62], [10.76, 8.02, 12.78], [10.34, 7.55, 1.32], [3.55, 0.99, 1.27], [5.85, 7.56, 1.2], [8.11, 0.97, 1.32], [8.12, 3.64, 1.42], [5.8, 4.95, 1.32], [3.58, 3.61, 1.32], [10.33, 4.91, 1.36], [11.48, 5.58, 3.6], [9.17, 6.86, 3.57], [6.95, 5.58, 3.58], [4.67, 6.87, 3.6], [9.23, 1.65, 3.59], [6.92, 2.94, 3.61], [4.69, 1.65, 3.61], [2.41, 2.94, 3.58], [3.54, 3.6, 5.87], [10.31, 4.89, 5.88], [8.06, 3.59, 5.87], [5.77, 4.89, 5.86], [5.79, 7.52, 5.88], [8.05, 0.97, 5.88], [10.32, 7.52, 5.87], [3.52, 0.97, 5.87], [4.66, 1.64, 8.18], [2.36, 2.9, 8.14], [9.16, 1.6, 8.17], [6.88, 2.91, 8.17], [6.91, 5.54, 8.07], [4.62, 6.84, 8.25], [11.44, 5.55, 8.18], [9.17, 6.85, 8.09], [5.74, -0.34, 10.37], [3.51, 0.9, 10.42], [5.91, 7.44, 10.52], [7.86, 1.04, 10.66], [8.08, 3.55, 10.37], [5.91, 4.86, 10.3], [3.4, 3.49, 10.38], [10.26, 4.84, 10.38], [8.1, 5.74, 12.6], [4.53, 4.5, 12.11], [10.64, 2.68, 12.84]], "top_of_the_easiest_route_A": [[2.98, -0.02, 23.65], [7.5, -0.09, 23.97], [5.16, 3.94, 23.97], [9.79, 3.93, 23.94], [3.0, 3.5, 20.78], [1.52, 0.86, 20.77], [4.47, 6.08, 20.78], [9.02, 3.48, 20.84], [7.52, 0.87, 20.87], [10.54, 6.08, 20.79], [6.01, 3.48, 20.86], [4.5, 0.86, 20.8], [7.51, 6.12, 20.77], [10.51, 4.34, 21.98], [9.16, 1.66, 22.0], [12.02, 6.95, 21.99], [7.5, 4.51, 22.0], [5.9, 1.68, 22.08], [8.97, 6.95, 22.12], [4.48, 4.36, 21.99], [2.97, 1.72, 22.11], [6.0, 6.96, 22.06], [5.33, 1.34, 23.78], [2.99, 2.55, 23.76], [9.59, 1.34, 23.72], [7.54, 2.62, 24.21], [7.45, 5.04, 23.71], [5.28, 6.55, 23.71], [11.97, 5.19, 24.12], [9.71, 6.55, 23.77], [8.1, 6.25, 1.27], [12.63, 6.26, 1.35], [5.83, 2.32, 1.35], [10.38, 2.33, 1.27], [9.24, 4.29, 3.58], [4.72, 4.28, 3.58], [6.99, 0.38, 3.58], [2.47, 0.37, 3.55], [10.36, 2.33, 5.81], [5.86, 2.33, 5.84], [12.62, 6.26, 5.84], [8.11, 6.24, 5.82], [2.48, 0.37, 8.05], [7.0, 0.38, 8.13], [4.7, 4.31, 8.07], [9.25, 4.29, 8.08], [8.24, 6.21, 10.3], [12.54, 6.16, 10.41], [5.79, 2.44, 10.32], [10.34, 2.34, 10.32], [10.53, 4.25, 13.71], [9.13, 1.79, 13.76], [11.97, 6.91, 13.88], [7.56, 4.49, 13.76], [6.02, 1.7, 13.86], [9.02, 6.85, 13.78], [4.56, 4.35, 13.74], [2.85, 1.84, 13.79], [5.96, 6.98, 13.78], [3.04, 3.49, 15.04], [1.51, 0.85, 15.08], [4.51, 6.07, 15.05], [8.99, 3.52, 15.04], [7.56, 0.9, 15.09], [10.51, 6.04, 15.09], [6.04, 3.48, 15.0], [4.46, 0.87, 15.0], [7.48, 6.14, 15.11], [10.52, 4.34, 16.51], [9.02, 1.74, 16.54], [12.03, 6.98, 16.54], [7.52, 4.36, 16.51], [6.01, 1.73, 16.5], [9.02, 6.98, 16.51], [4.53, 4.34, 16.49], [3.02, 1.74, 16.51], [5.98, 6.97, 16.55], [3.0, 3.48, 17.92], [1.5, 0.87, 17.93], [4.49, 6.09, 17.93], [9.02, 3.48, 17.94], [7.52, 0.87, 17.95], [10.52, 6.1, 17.94], [6.01, 3.48, 17.93], [4.51, 0.87, 17.92], [7.5, 6.1, 17.94], [10.52, 4.35, 19.33], [9.03, 1.74, 19.36], [12.02, 6.96, 19.34], [7.51, 4.35, 19.35], [6.01, 1.74, 19.37], [9.02, 6.97, 19.34], [4.5, 4.35, 19.32], [3.01, 1.75, 19.33], [5.99, 6.96, 19.33], [8.85, -0.05, 12.74], [10.75, 6.39, 12.27], [10.36, 7.57, 1.31], [3.57, 1.01, 1.26], [5.87, 7.57, 1.19], [8.13, 0.99, 1.31], [8.14, 3.65, 1.42], [5.82, 4.97, 1.31], [3.6, 3.63, 1.31], [10.34, 4.93, 1.36], [11.52, 5.61, 3.58], [9.21, 6.9, 3.56], [6.99, 5.61, 3.56], [4.71, 6.9, 3.58], [9.26, 1.68, 3.57], [6.96, 2.97, 3.6], [4.73, 1.68, 3.6], [2.45, 2.97, 3.56], [3.61, 3.65, 5.85], [10.36, 4.94, 5.85], [8.12, 3.64, 5.86], [5.84, 4.94, 5.84], [5.85, 7.56, 5.84], [8.11, 1.02, 5.86], [10.38, 7.57, 5.84], [3.58, 1.01, 5.86], [4.71, 1.7, 8.14], [2.44, 2.95, 8.06], [9.25, 1.65, 8.15], [6.95, 3.01, 8.14], [7.01, 5.58, 8.1], [4.7, 6.91, 8.16], [11.5, 5.6, 8.14], [9.24, 6.91, 8.07], [5.67, -0.06, 10.3], [3.36, 0.92, 10.43], [5.88, 6.0, 10.26], [8.14, 1.1, 10.49], [8.08, 3.66, 10.35], [4.82, 4.32, 12.0], [3.51, 3.55, 10.21], [10.35, 4.77, 10.38], [6.33, 1.17, 12.26], [8.0, 5.78, 12.64], [10.58, 2.63, 12.81]]}, "run_times": ["search for forms and paths on the learned potential PET-MAD (140 atoms): 4,672 s on 16 vCPUs (AMD EPYC).", "r²SCAN relaxations of forms, paths and saddles in the DFT code, 29 runs (80 to 140 atoms): 199 to 6,959 s each on 8 vCPUs (AMD EPYC, AMD EPYC 9755, Intel Xeon).", "search for forms and paths on the learned potential PET-MAD, 8 runs (80 to 140 atoms): 3 to 1,062 s each on 8 vCPUs (AMD EPYC, Intel Xeon).", "r²SCAN single point, with a search for lower electronic states, in the DFT code, 14 runs (140 atoms): 676 to 3,007 s each on 16 vCPUs (AMD EPYC, Intel Xeon, Intel Xeon 6975P-C, Intel Xeon Platinum 8488C).", "PBEsol stresses of the perfect crystal, for its lattice, in the DFT code (3 atoms): 20 s on 16 vCPUs (AMD EPYC).", "PBEsol single point, with a search for lower electronic states, in the DFT code, 5 runs (140 to 432 atoms): 24 to 43 s each on one H100.", "RPBE stresses of the perfect crystal, for its lattice, in the DFT code (3 atoms): 19 s on 16 vCPUs (AMD EPYC).", "RPBE single point, with a search for lower electronic states, in the DFT code, 5 runs (140 to 432 atoms): 19 to 42 s each on one H100.", "r²SCAN single point, with a search for lower electronic states, in the DFT code, 3 runs (141 to 432 atoms): 56 to 69 s each on one H100.", "PBEsol single point, with a search for lower electronic states, in the DFT code (141 atoms): 25 s on one H200.", "RPBE single point, with a search for lower electronic states, in the DFT code (141 atoms): 25 s on one H200.", "r²SCAN single point, with a search for lower electronic states, in the DFT code, 11 runs (80 to 81 atoms): 231 to 552 s each on 8 vCPUs (AMD EPYC, Intel Xeon).", "PBEsol single point, with a search for lower electronic states, in the DFT code, 5 runs (80 to 81 atoms): 68 to 224 s each on 8 vCPUs (AMD EPYC).", "RPBE single point, with a search for lower electronic states, in the DFT code, 5 runs (80 to 81 atoms): 96 to 201 s each on 8 vCPUs (AMD EPYC).", "r²SCAN relaxation (80 atoms): 115 s on 8 vCPUs (Intel Xeon).", "rev-vdW-DF2 stresses of the perfect crystal, for its lattice, in the DFT code (3 atoms): 36 s on 16 vCPUs (Intel Xeon).", "rev-vdW-DF2 single point, with a search for lower electronic states, in the DFT code, 2 runs (80 to 81 atoms): 86 to 112 s each on 8 vCPUs (AMD EPYC).", "r²SCAN relaxation (431 atoms): 16 s on one H100.", "rev-vdW-DF2 single point, with a search for lower electronic states, in the DFT code, 2 runs (431 to 432 atoms): 22 to 34 s each on one H100."]}